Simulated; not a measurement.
{"material": "Pm-3m ScAl₃(111) on Fm-3m RbH(100)", "family": "metals on semiconductors and insulators", "design": {"substrate": "RbH", "film": "ScAl3", "fit": 1}, "method": "One abrupt interface between two stoichiometric slabs in vacuum, at 0 K, with the film strained to the substrate. Indices are on the axes of each space group's standard setting. Each crystal was relaxed beforehand in r²SCAN+rVV10 in VASP. The learned potential PET-MAD ranked its faces and endings, and with D3 chose the arrangement, and but for magnetic metals and some other magnets set the film's thinning and inner displacements and each slab's far face, which DFT holds as they are. r²SCAN+rVV10 in our DFT code (PAW, 480 eV, dipole correction) relaxed up to 6 Å on each side of the interface, and the same atoms of each slab alone, for up to three pairs of endings. The values are those of the pair with the highest work of separation less the cost of its two cuts, which is the potential's less what the bare slabs gain in DFT. Band edges are those of the unstrained bulk crystals in HSE06, plus any spin–orbit shift from r²SCAN in VASP, lined up by the atoms' potentials in each slab's middle, and followed to the interface along any field there.", "check_against_measurements": {"summary": "The barriers were compared with published measurements on 249 pairs, whatever face was measured and with a pair's two barriers related by its measured gap, and were 0.45 eV off for electrons and 0.53 for holes (root mean square), with the largest misses on wide gaps. Their differences between two substrates under one metal beat predicting none, though for electrons only narrowly without the gaps of over 5 eV, but those between two metals on one substrate didn't: they were 0.44 eV off against 0.38, though 70% of those measured at 0.2 eV or more had the right sign. The works were compared with those of 62 pairs, mostly from liquid drops on ceramics or glass and then raised by 28% (the median by which the solid metals' calculated surface energies exceed their liquids' measured surface tensions), and were 0.76 J/m² too high on average, most of all on nitrides, SiC and diamond, and their differences were worse than predicting none (1.04 against 0.54 J/m²). The dipole is unchecked. Where two metals' barriers were calculated to differ by 0.65 eV or more, the measured difference was typically a third of that, so a ranking of metals is the calculation's, and may not hold in real contacts. The 25 electron barriers that were calculated at 0.6 eV or less, with 1.5 eV or more for holes, were 0.5 eV too low on average. About a fifth of the library was added after this comparison: most of its magnets, ordered alloys and semimetals, every crystal of over 24 atoms, and those with Pr, Nd or a noble gas. Eleven electron barriers with those metals, seven of them Cr's, were then 0.77 eV off, or 0.43 without Cr on BN, which was 2.2 eV too low. Three more were stopped unfinished.", "properties": {"electron barrier": {"bar": "missed, with an error in a change of substrate of 0.63 eV, against a bar of 0.40 and 1.31 for predicting no change", "least_change_taken_as_resolved": "0.65 eV"}, "hole barrier": {"bar": "missed, with an error in a change of substrate of 0.80 eV, against a bar of 0.40 and 1.71 for predicting no change", "least_change_taken_as_resolved": "0.8 eV"}}, "failed": {"a barrier's change between two metals on one substrate": "an error of 0.44 eV, against a bar of 0.40 and 0.38 for predicting no change", "work of separation": "an error in a change of 1.04 J/m², against a bar of 0.45 and 0.54 for predicting no change"}}, "known_limit": "Against measurements of liquid metals on crystals with a gap, this method's works of separation did worse than predicting no change. They are those of ideal, clean faces, and can be many times the measured ones, above all on diamond, SiC and nitrides. Our DFT code often warns that a k-mesh, which is shifted off Γ, lacks the crystal's symmetry. For 107 bulk crystals with that warning, the HSE06 gaps were within 0.1 eV of VASP's. Its effect on the slabs is untested.", "warnings": ["Nothing tests how far the two crystals would react in time, or whether this interface could be grown. Other faces, endings or oxygen contents can give very different values."], "caution": "Some of these results are doubtful; see the notes after them.", "substrate": {"formula": "RbH", "space_group": "Fm-3m", "lattice_lengths_A": [5.961, 5.961, 5.961], "face": "(100)", "cells_in_the_ending": 1, "outer_planes_before_relaxing": "RbH, RbH at 3.0 Å", "on_the_relaxed_bare_face": "each element's outermost atom lies at a depth of 0.0 Å for Rb and 0.1 Å for H", "hse06_gap_eV": 3.9, "r2scan_rvv10_gap_without_spin_orbit_coupling_eV": 3.24, "spin_orbit_coupling_included": true, "bare_ionisation_energy_eV": 3.97, "bare_electron_affinity_eV": 0.07}, "film": {"formula": "ScAl3", "space_group": "Pm-3m", "lattice_lengths_A": [4.079, 4.079, 4.079], "face": "(111)", "cells_in_the_ending": 1, "outer_planes_before_relaxing": "ScAl₃, ScAl₃ at 2.4 Å", "on_the_relaxed_bare_face": "each element's outermost atom lies at a depth of 0.0 Å for Al and 0.2 Å for Sc", "note": "The lattice lengths are the unstrained crystal's, and the bare levels the strained film's.", "bare_work_function_eV": 4.32}, "fit": "3 cells of ScAl₃(111) on 5 of RbH(100), with [10-1] along [001], in 88.8 Å² and 130 atoms; the film is strained by +3.3% and −0.6% in the plane and −0.5% along its normal", "values": {"electron_barrier_eV": 0.88, "hole_barrier_eV": 3.03, "work_of_separation_J_per_m2": 0.55, "shortest_distance_across_A": 1.75, "interface_dipole_eV": 3.38}, "standard_errors": {}, "definitions": {"electron_barrier_eV": "The substrate's conduction edge less the Fermi level.", "hole_barrier_eV": "The Fermi level less the substrate's valence edge.", "work_of_separation_J_per_m2": "The energy to part the interface into two relaxed slabs, with the film still strained.", "shortest_distance_across_A": "The shortest distance between an atom of the substrate and one of the film.", "interface_dipole_eV": "How far joining raises the film's levels against the substrate's, from where a common vacuum level puts them."}, "search": ["the learned potential PET-MAD, with D3's dispersion, relaxed 32 placings, and has a work of separation of 0.60 J/m² for this one", "RbH ends, before relaxing and in one cell of its face, in RbH, RbH at 3.0 Å", "ScAl₃ ends, before relaxing and in one cell of its face, in ScAl₃, ScAl₃ at 2.4 Å"], "other_endings": [], "bonding": "shortest distance across 1.75 Å (Al–H, the film's atom first); contacts within 1.17 times their covalent radii and 0.7 Å of both atoms' shortest: Al–H 1.1 per nm² at 1.75 Å, Sc–H 2.3 per nm² at 2.07 Å, Al–Rb 7.9 per nm² at 3.32–3.98 Å, Sc–Rb 1.1 per nm² at 3.39 Å", "structure": {"cell_A": [[4.215, 4.215, 0.0], [-12.644, 8.43, 0.0], [0.0, 0.0, 44.8]], "symbols": "Rb H Rb H Rb H Rb H Rb H Rb H Rb H Rb H Rb H Rb H Rb H Rb H Rb H Rb H Rb H Rb H Rb H Rb H Rb H Rb H Rb H Rb H Rb H Rb H Rb H Rb H Rb H Rb H Rb H Rb H Rb H Rb H Rb H Rb H Rb H Sc Al Al Al Sc Al Al Al Sc Al Al Al Sc Al Al Al Sc Al Al Al Sc Al Al Al Sc Al Al Al Sc Al Al Al Sc Al Al Al Sc Al Al Al Sc Al Al Al Sc Al Al Al Sc Al Al Al Sc Al Al Al Sc Al Al Al", "substrate_atoms": 70, "positions_from_the_learned_potential_A": [[-8.43, 8.43, 7.0], [-6.33, 10.53, 7.07], [-6.31, 10.55, 9.98], [-8.43, 8.43, 9.97], [-8.43, 8.43, 12.96], [-6.32, 10.54, 12.96], [-6.32, 10.54, 15.94], [-8.43, 8.43, 15.94], [-8.43, 8.43, 18.92], [-6.32, 10.54, 18.92], [-6.35, 10.55, 21.81], [-8.45, 8.44, 21.94], [-8.68, 8.67, 24.98], [-6.47, 10.69, 24.51], [-4.22, 4.21, 7.0], [-2.11, 6.32, 7.07], [-2.1, 6.33, 9.98], [-4.22, 4.22, 9.97], [-4.21, 4.21, 12.96], [-2.11, 6.32, 12.96], [-2.11, 6.32, 15.94], [-4.21, 4.21, 15.94], [-4.21, 4.21, 18.92], [-2.11, 6.32, 18.92], [-2.07, 6.29, 21.86], [-4.27, 4.27, 22.09], [-3.86, 3.85, 25.16], [-1.48, 5.67, 26.15], [-4.22, 8.43, 7.0], [-6.33, 6.32, 7.07], [-6.31, 6.33, 9.98], [-4.22, 8.43, 9.97], [-4.21, 8.43, 12.96], [-6.32, 6.32, 12.96], [-6.32, 6.32, 15.94], [-4.21, 8.43, 15.94], [-4.21, 8.43, 18.92], [-6.32, 6.32, 18.92], [-6.37, 6.37, 21.87], [-4.16, 8.36, 22.08], [-4.52, 8.76, 25.16], [-6.92, 6.9, 26.14], [-8.43, 12.64, 7.0], [2.1, 2.1, 7.07], [-10.53, 10.55, 9.98], [-0.0, 0.0, 9.97], [0.0, 0.0, 12.96], [2.11, 2.11, 12.96], [2.11, 2.11, 15.94], [0.0, 0.0, 15.94], [0.0, 0.0, 18.92], [2.11, 2.11, 18.92], [2.11, 2.11, 21.75], [-12.64, 8.43, 21.98], [-12.63, 8.43, 25.18], [2.05, 2.18, 26.19], [-0.0, 4.21, 7.0], [-2.11, 2.1, 7.07], [-2.1, 2.12, 9.98], [-0.0, 4.22, 9.97], [0.0, 4.21, 12.96], [-2.11, 2.11, 12.96], [-2.11, 2.11, 15.94], [0.0, 4.21, 15.94], [0.0, 4.21, 18.92], [-2.11, 2.11, 18.92], [-2.08, 2.1, 21.8], [0.01, 4.21, 21.93], [0.25, 3.96, 24.93], [-1.94, 1.93, 24.5], [-6.14, 10.35, 37.72], [-8.96, 10.99, 37.79], [-8.24, 8.23, 37.8], [-11.0, 8.96, 37.79], [4.19, 4.23, 35.36], [-9.85, 7.76, 35.42], [2.09, 2.12, 35.41], [-7.77, 9.84, 35.42], [-9.38, 9.37, 33.05], [-6.57, 8.67, 33.05], [-7.27, 11.48, 33.05], [-8.68, 6.56, 33.05], [-6.1, 10.31, 30.77], [-8.89, 10.96, 30.73], [-8.19, 8.18, 30.64], [-10.97, 8.88, 30.73], [-8.42, 12.62, 28.53], [-9.85, 7.74, 28.33], [-10.54, 10.52, 27.92], [-7.75, 9.84, 28.33], [-4.73, 4.73, 37.72], [-7.56, 5.37, 37.79], [-2.62, 6.83, 37.8], [-5.38, 7.55, 37.79], [-7.05, 7.04, 35.36], [-4.23, 6.35, 35.42], [-4.94, 9.14, 35.41], [-2.15, 8.44, 35.42], [-3.76, 7.96, 33.05], [-0.95, 7.26, 33.05], [-5.87, 5.86, 33.05], [-3.06, 5.15, 33.05], [-4.69, 4.68, 30.77], [-7.5, 5.39, 30.66], [-2.59, 6.79, 30.65], [-5.4, 7.48, 30.66], [-7.01, 7.0, 28.17], [-4.2, 6.35, 28.35], [-4.93, 9.14, 28.43], [-2.14, 8.4, 28.35], [0.89, 3.32, 37.72], [-1.94, 3.97, 37.79], [-1.21, 1.21, 37.8], [0.24, 6.15, 37.79], [-1.43, 5.63, 35.36], [1.39, 4.95, 35.42], [-3.53, 3.52, 35.41], [-0.74, 2.82, 35.42], [-2.35, 2.34, 33.05], [0.46, 1.64, 33.05], [-0.25, 4.45, 33.05], [2.56, 3.75, 33.05], [0.97, 3.23, 30.67], [-1.85, 3.99, 30.67], [-1.21, 1.2, 30.7], [0.22, 6.06, 30.67], [-1.4, 5.61, 28.18], [1.47, 4.98, 28.31], [-3.49, 3.48, 28.45], [-0.77, 2.73, 28.31]], "relaxed_positions_A": [[-8.43, 8.43, 7.0], [-6.33, 10.53, 7.07], [-6.31, 10.55, 9.98], [-8.43, 8.43, 9.97], [-8.43, 8.43, 12.96], [-6.32, 10.54, 12.96], [-6.32, 10.54, 15.94], [-8.43, 8.43, 15.94], [-8.43, 8.43, 18.92], [-6.32, 10.54, 18.92], [-6.34, 10.55, 21.8], [-8.45, 8.45, 21.87], [-8.68, 8.67, 25.0], [-6.49, 10.7, 24.47], [-4.22, 4.21, 7.0], [-2.11, 6.32, 7.07], [-2.1, 6.33, 9.98], [-4.22, 4.22, 9.97], [-4.21, 4.21, 12.96], [-2.11, 6.32, 12.96], [-2.11, 6.32, 15.94], [-4.21, 4.21, 15.94], [-4.21, 4.21, 18.92], [-2.11, 6.32, 18.92], [-2.07, 6.28, 21.94], [-4.28, 4.28, 22.06], [-3.92, 3.92, 25.19], [-1.55, 5.76, 26.14], [-4.22, 8.43, 7.0], [-6.33, 6.32, 7.07], [-6.31, 6.33, 9.98], [-4.22, 8.43, 9.97], [-4.21, 8.43, 12.96], [-6.32, 6.32, 12.96], [-6.32, 6.32, 15.94], [-4.21, 8.43, 15.94], [-4.21, 8.43, 18.92], [-6.32, 6.32, 18.92], [-6.37, 6.37, 21.95], [-4.15, 8.37, 22.05], [-4.52, 8.74, 25.16], [-6.9, 6.9, 26.13], [-8.43, 12.64, 7.0], [2.1, 2.1, 7.07], [-10.53, 10.55, 9.98], [-0.0, 0.0, 9.97], [0.0, 0.0, 12.96], [2.11, 2.11, 12.96], [2.11, 2.11, 15.94], [0.0, 0.0, 15.94], [0.0, 0.0, 18.92], [2.11, 2.11, 18.92], [2.1, 2.11, 21.81], [-12.65, 8.43, 21.88], [-12.66, 8.44, 25.18], [2.04, 2.17, 26.17], [-0.0, 4.21, 7.0], [-2.11, 2.1, 7.07], [-2.1, 2.12, 9.98], [-0.0, 4.22, 9.97], [0.0, 4.21, 12.96], [-2.11, 2.11, 12.96], [-2.11, 2.11, 15.94], [0.0, 4.21, 15.94], [0.0, 4.21, 18.92], [-2.11, 2.11, 18.92], [-2.1, 2.1, 21.79], [0.01, 4.21, 21.86], [0.2, 4.01, 24.98], [-1.96, 1.95, 24.46], [-6.12, 10.32, 37.76], [-8.94, 10.97, 37.83], [-8.22, 8.21, 37.84], [-10.98, 8.93, 37.83], [4.22, 4.2, 35.4], [-9.83, 7.73, 35.46], [2.11, 2.09, 35.45], [-7.75, 9.81, 35.46], [-9.36, 9.34, 33.09], [-6.55, 8.64, 33.09], [-7.25, 11.45, 33.09], [-8.65, 6.53, 33.09], [-6.09, 10.29, 30.79], [-8.88, 10.94, 30.76], [-8.18, 8.17, 30.68], [-10.95, 8.87, 30.76], [-8.42, 12.62, 28.56], [-9.85, 7.73, 28.36], [-10.52, 10.51, 27.91], [-7.74, 9.85, 28.35], [-4.71, 4.7, 37.76], [-7.54, 5.35, 37.83], [-2.6, 6.8, 37.84], [-5.36, 7.53, 37.83], [-7.02, 7.01, 35.4], [-4.21, 6.33, 35.46], [-4.92, 9.12, 35.45], [-2.13, 8.41, 35.46], [-3.74, 7.94, 33.09], [-0.93, 7.24, 33.09], [-5.84, 5.83, 33.09], [-3.03, 5.13, 33.09], [-4.67, 4.66, 30.78], [-7.49, 5.36, 30.68], [-2.58, 6.78, 30.67], [-5.37, 7.48, 30.68], [-7.0, 7.0, 28.2], [-4.19, 6.35, 28.34], [-4.92, 9.13, 28.44], [-2.15, 8.4, 28.33], [0.91, 3.3, 37.76], [-1.92, 3.94, 37.83], [-1.19, 1.18, 37.84], [0.26, 6.12, 37.83], [-1.4, 5.6, 35.4], [1.41, 4.92, 35.46], [-3.51, 3.5, 35.45], [-0.72, 2.79, 35.46], [-2.33, 2.32, 33.09], [0.48, 1.62, 33.09], [-0.22, 4.43, 33.09], [2.59, 3.72, 33.09], [0.98, 3.22, 30.67], [-1.85, 3.95, 30.69], [-1.19, 1.18, 30.74], [0.25, 6.05, 30.69], [-1.41, 5.62, 28.2], [1.47, 4.98, 28.34], [-3.47, 3.46, 28.45], [-0.78, 2.74, 28.33]], "largest_force_eV_per_A": 0.064}, "notes_on_the_results": {"warnings": ["The joined cell has rearranged, moving an atom of H in RbH by 1.5 Å, and another search could end elsewhere."]}, "run_times": ["structure search with the learned potential PET-MAD and D3 (130 atoms): 140 s on 16 vCPUs (AMD EPYC).", "r²SCAN+rVV10 potentials and edges of a bulk crystal in our DFT code (2 atoms): 5 s on 16 vCPUs (AMD EPYC).", "HSE06 band edges of a bulk crystal in our DFT code (2 atoms): 5 s on 16 vCPUs (AMD EPYC).", "r²SCAN+rVV10 relaxation of a slab in our DFT code, 3 runs (60 to 130 atoms): 33 to 276 s each on 16 vCPUs (Intel Xeon).", "r²SCAN+rVV10 single point of a slab in our DFT code, 3 runs (60 to 130 atoms): 26 to 88 s each on 16 vCPUs (AMD EPYC, Intel Xeon)."]}